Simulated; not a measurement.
{"formula": "Ti2S3", "space_group": "P-31c", "property": "magnetic ground state among collinear orders", "method": {"name": "r²SCAN", "program": "dft", "known_error": "On metals with no moment on V to Ni or in an f shell in our tests, it told rightly whether a magnet has a net moment or is an antiferromagnet in 4 of 7, gave moments to 7 of 18 that have no magnetic order, and made weak magnets' moments several times too large. Its competing phases and elements may have used any of our builds. Put on one zero, their energies agreed within 0.13 meV per atom in nine of ten, but about one magnetic run in fifty ended in another state."}, "notes": ["The crystal lies 18 meV per atom above another structure of this formula, one built by analogy with a form of Hf₂Se₃, in space group Cc."], "caution": "Some of these results are doubtful; see the notes after them.", "structure": {"cell": {"a": 5.947, "c": 11.547}, "sites": [["Ti", "2b", 0, 0, 0], ["Ti", "2c", "1/3", "2/3", 0.25], ["Ti", "4f", "1/3", "2/3", 0.4993], ["S", "12i", 0.0005, 0.3314, 0.1255]], "relaxed_in": "r²SCAN", "starting_structure": "a guess, made by putting other elements into another crystal's structure, and relaxing or resizing it with learned potentials"}, "values": {"magnetic_order": "none", "kind_of_order_is_decided_in_this_method": true, "net_moment_μB_per_formula_unit": 0.0, "list_of_orders": [{"order": "parallel spins (0.3 μB on Ti)", "energy_meV_per_magnetic_atom": -5.3}, {"order": "no moments", "energy_meV_per_magnetic_atom": 0}]}, "ground_state": {"method": "r²SCAN", "program": "dft", "energy_above_hull_meV_per_atom": 18}, "notes_on_the_results": {"notes": ["By their coarse meshes of k-points, the list's energies can be several meV off.", "This is the lowest state found from eight collinear starts. The list's distances and energies, per magnetic atom, are from rougher runs with fewer k-points, on the structure relaxed from parallel spins. With the two compared states relaxed and with the full k-points, the lowest of them loses its moments. The atoms that count as magnetic here are 1/4 of the Ti."]}}